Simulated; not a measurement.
{"formula": "Mg3WIr4", "space_group": "P4/mmm", "property": "orbital make-up of the electronic states", "method": {"name": "r²SCAN, with Löwdin's projections of the states", "program": "our DFT code", "known_error": "In our tests on 61 crystals, our DFT code and VASP agreed within 0.05 eV on a centre and 1 point on a share nine times in ten, but another choice of orbitals often changes a share by 10 to 60% of itself, and typically moves a centre by 0.1 eV, or by 0.3 for an early metal's d and 0.7 for a metal's p."}, "notes": ["Our DFT code projects the states on free atoms' orbitals, made orthogonal by Löwdin's method, and our own script averages over energy, so counts and shares are approximate.", "A shell's centre is the mean energy of the middle 80% of its filled states, over all its element's atoms, and its marks are the means around their 10% and 90% points. Its count includes its share of the bonds, so a formally empty shell has one too.", "Energies are from the Fermi level, and states are counted down to −12 eV, or −17 for W 5d. A shell may have gaps between its marks, so its centre is a mean and needn't be a level. Weight in a distant band can pull a mark far out, and the centre too.", "Densities of states are of both spins, and are converged to about 5%, except beside narrow peaks and in dips. Those at the Fermi level are averaged over about 0.1 eV, so beside a steep edge they take in its tail.", "The rest of the states lies in shells that aren't named, such as most elements' outer s, or in no orbital, as between the atoms. Most metals' empty p shells aren't projected on, so their neighbours' counts and shares take in part of that weight.", "These states are calculated without spin–orbit coupling, which would split Ir 5d and W 5d."], "values": {"filled_shells": {"W 5d": {"electrons_per_atom": 4.8, "centre_eV": -4.58, "lower_mark_eV": -6.3, "upper_mark_eV": -1.6}, "Ir 5d": {"electrons_per_atom": 8.3, "centre_eV": -3.52, "lower_mark_eV": -5.7, "upper_mark_eV": -1.8}}, "states_at_the_fermi_level_per_eV_per_atom": 0.16, "mean_states_per_eV_per_atom_in_ranges_from_the_fermi_level": {"−1.5 to 0 eV": 0.25, "−0.3 to 0 eV": 0.09, "0 to 0.3 eV": 0.37, "0 to 1.5 eV": 0.76}, "shares_at_the_fermi_level_percent": {"Ir 5d": 59, "W 5d": 27, "the rest": 14}, "states_at_the_fermi_level_per_eV_per_atom_of_its_element": {"W 5d": 0.35, "Ir 5d": 0.19}}, "structure": {"cell": {"a": 4.362, "c": 6.208}, "sites": [["Mg", "1a", 0, 0, 0], ["Mg", "1b", 0, 0, 0.5], ["Mg", "1c", 0.5, 0.5, 0], ["W", "1d", 0.5, 0.5, 0.5], ["Ir", "4i", 0, 0.5, 0.2579]], "relaxed_in": "r²SCAN", "starting_structure": "a guess, made by putting other elements into another crystal's structure, and relaxing or resizing it with learned potentials"}, "ground_state": {"method": "r²SCAN", "program": "our DFT code", "energy_above_hull_meV_per_atom": 0, "magnetic_order": "none"}, "notes_on_the_results": {"notes": ["Within 1.5 eV of the Fermi level the density of states, per eV and atom and averaged over about 0.1 eV, is highest (1.14) at +0.70 eV. It stays above half of that from +0.23 to +1.13 eV. Within 1.5 eV of the Fermi level it is lowest (0.087) at −0.20 eV."]}, "run_times": {"this_property": ["Our DFT code, r²SCAN single point with density of states (8 atoms, 384 k-points, 2,475-point k-mesh for the density of states): 34 s on 4 vCPUs (AMD EPYC)."]}}